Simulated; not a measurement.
{"reaction": "W(CH3O)F5 + CH3OH → W(CH3O)2F4 + HF", "what": "Protolysis in the gas: the CH3O of CH3OH takes the place of F on W, and that leaves with its H.", "about": "One reaction of two uncharged molecules in the gas. The first is a precursor for atomic layer or chemical vapour deposition, a fragment of one or the product of its earlier exchanges, and the other a co-reactant, etchant, by-product or radical that it may meet. Such reactions run where doses overlap, and are only analogues of those on a surface. The reaction was listed by rule, so the same pair may react faster in another way, and its molecules may never have been made. Each is taken as a monomer, though some, such as BH3 and many of Al's, dimerise. Formulas show which atoms are joined, and no multiple bonds.", "method": {"program": "PySCF 2.15.1, in Gaussian basis sets with density fitting. Elements beyond Kr have scalar-relativistic core potentials, and lighter ones no relativity.", "search": "The learned potential OrbMol-v2 searched each molecule's shapes, conformers and spins. It sought the path from random guesses with the bonds half made, and by drawing the free molecules together, and followed each saddle down on both sides. Isomers of one complex are taken to interconvert freely.", "structures": "The lowest few forms of each molecule and the lowest path's saddles were relaxed in ωB97X-D3(BJ), in def2-TZVP with def2-SVP on C and H. So were that path's intermediates, and the reactants' complex and the deepest one where the potential binds them by over 34 kJ/mol, in one whole spin. That functional also gave the harmonic vibrations (by finite differences), the dipoles, the Mayer bond orders and the Hirshfeld charges, whose free atoms are spherical, spin-restricted Hartree–Fock ones.", "energies": "Single points on those structures in def2-TZVPD, with no counterpoise correction. ωB97M-V is the main method, and each molecule has the spin that is lowest in it. Open shells are unrestricted, and so is a singlet saddle, pair's complex or molecule with a partly filled d shell, where ωB97X-D3(BJ) finds that lower. Those states were tested for stability only in that functional, from which the others start. The d⁰ molecules of Cr, Ru and Os were tested too, unless a doubt says otherwise, but are taken as open shells only where all four functionals prefer that by 8 kJ/mol or more, since exact exchange favours it. Other singlet molecules are restricted and untested. r²SCAN has no exact exchange, and usually puts barriers too low. Spin–orbit coupling is left out, but for the levels of free O, OH and halogen atoms, which are from separate first-order PBE0 runs in our DFT code.", "CCSD(T)": "On restricted Hartree–Fock orbitals with a frozen core, in def2-TZVPP, plus MP2's change on going to def2-QZVPP. It isn't extrapolated to a complete basis. Transition metals' outer s and p shells, and the d shells of Ga to Br and In to I, are correlated in these valence bases with no counterpoise correction, which overbinds their saddles and complexes (by up to 26 kJ/mol, or 39%, in a few tests in MP2).", "thermal_terms": "Ideal gases at 1 bar, of rigid rotors with unscaled harmonic vibrations, each in one conformer. The entropy of modes under about 100 cm⁻¹ is damped by Grimme's formula. All the methods share these terms.", "rates": "Transition-state theory from the free reactants over each saddle, with Eckart's tunnelling. That is in series with their meeting, as hard spheres 5 Å across, and with the products' parting, by detailed balance with such a meeting (or for a single product, with its falling apart at kT/h). They're forward rates, in the limit of high pressure, with any complex in a steady state. An error of 10 kJ/mol changes one eightfold at 300 °C. The shared entropies' error can be tenfold too, and isn't in the spread."}, "known_errors": ["Against measurements on small molecules, ωB97M-V missed three of our five marks. Its reaction enthalpies are off by 7 kJ/mol on average (8%) in 27 cases with no transition metal, which passed, and by 20 (24%) in 14 with one, which missed. Its 16 rates of abstraction are off threefold on average, which passed. Its 12 other rates are off twentyfold, and their changes between like cases by 106%, which missed. The worst are its only two of transition metals: Ti(NMe2)4 with NH3 is ten million times too slow, for no known reason, and Fe(CO)4 with H2, which changes spin, 20,000 times too fast. Its 20 activation energies are off by 7 kJ/mol (42%), which missed. In that order CCSD(T), which lacks that Ti case, is off by 6%, 16%, elevenfold, eightfold and 21%. Four more cases have no calculated rate. Nearly all the rates are of silanes and germanes, and none is of Mo, W, Ru, Rh or Ir, nor of an exchange between centres, a silylation, an addition to an oxo or a transfer of O.", "In 47 random cases with a rate, most of them small, a separate search from other random starts gave one over ten times higher in 1 (2%), by 300,000 times, and over ten times lower in 2.", "DFT refines only the potential's lowest saddle for a stage, unless that fails. "], "molecules": {"W(CH3O)F5": {"spin": "singlet", "reacting_bonds": ["W–F 1.85 Å, order 1.04"], "charges_e": ["W +0.94"], "dipole_D": 4.65, "symmetry_number": 1}, "CH3OH": {"spin": "singlet", "reacting_bonds": ["H–O 0.96 Å, order 0.98"], "dipole_D": 1.78, "symmetry_number": 1}, "W(CH3O)2F4": {"spin": "singlet", "reacting_bonds": ["W–O 1.84 Å, order 1.25"], "charges_e": ["W +0.91"], "dipole_D": 2.52, "symmetry_number": 2}, "HF": {"spin": "singlet", "reacting_bonds": ["H–F 0.93 Å, order 0.97"], "dipole_D": 1.9, "symmetry_number": 1}}, "reaction_enthalpy_at_298_K_kJ_mol": {"ωB97M-V": -4.7, "PW6B95-D3(BJ)": -8.7, "PBE0-D3(BJ)": -8.2, "r²SCAN-D4": -5.5, "CCSD(T)": -15.9, "range": "11.2 kJ/mol, 130% of their mean size", "signs": "agree"}, "of_which_zero_point_kJ_mol": -4.8, "reaction_entropy_at_298_K_J_mol_K": -35.6, "ωB97M-V_reaction_free_energy_at_1_bar_kJ_mol": {"100 °C": 8.7, "200 °C": 12.2, "300 °C": 15.5, "400 °C": 18.8}, "paths": [{"whole_spin": "singlet", "tries": 176, "path": "The lowest found. A lower one may exist.", "stages": [{"saddle_between": "the reactants' complex and the products' complex, by descents on the potential, whose saddle is like this one", "imaginary_mode_cm-1": "242i", "enthalpy_over_the_free_reactants_at_298_K_kJ_mol": {"ωB97M-V": 49.4, "PW6B95-D3(BJ)": 51.1, "PBE0-D3(BJ)": 51.2, "r²SCAN-D4": 39.6, "CCSD(T)": 44.2, "range": "11.6 kJ/mol, 25% of their mean size", "signs": "agree"}, "of_which_zero_point_kJ_mol": 1.8, "entropy_at_298_K_J_mol_K": -186.2, "parting": ["W–F 2.39 Å, order 0.32", "H–O 1.32 Å, order 0.31"], "forming": ["W–O 2.04 Å, order 0.76", "H–F 1.05 Å, order 0.65"], "charge_on_the_first_reactants_atoms_e": -0.05, "structure_Å": "W 0.00 0.00 0.00; C 1.95 -2.33 -0.51; H 1.62 -2.74 -1.47; H 2.82 -1.67 -0.65; H 2.19 -3.14 0.20; O 0.89 -1.57 0.04; F -1.39 -0.68 -1.02; F -1.23 -0.43 1.32; F 0.69 0.81 1.55; F 0.66 -0.18 -2.29; F -0.59 1.66 -0.58; C 2.32 2.02 -0.31; H 2.49 2.11 0.78; H 3.28 2.14 -0.83; H 1.62 2.81 -0.63; O 1.80 0.73 -0.61; H 1.43 0.36 -1.82"}]}], "rates": {"°C": [100, 200, 300, 400], "log10_rate_constant_cm3_per_molecule_and_s": {"ωB97M-V": [-23.1, -21.4, -20.4, -19.6], "PW6B95-D3(BJ)": [-23.3, -21.6, -20.5, -19.7], "PBE0-D3(BJ)": [-23.3, -21.6, -20.5, -19.7], "r²SCAN-D4": [-21.7, -20.4, -19.5, -18.8], "CCSD(T)": [-22.3, -20.9, -19.9, -19.2], "range": [1.6, 1.2, 1.0, 0.9]}, "ωB97M-V_log10_chance_per_collision": [-13.7, -12.1, -11.1, -10.3], "ωB97M-V_limited_at_300_°C_by": "a saddle", "ωB97M-V_tunnelling_factor_at_the_highest_saddle": [1.0, 1.0, 1.0, 1.0]}, "run_times": ["search over shapes, conformers and spins, with the learned potential OrbMol-v2, 4 runs (2 to 15 atoms): 12 to 67 s each on 4 vCPUs (AMD EPYC, Intel Xeon).", "ωB97X-D3(BJ) relaxations and vibrations, and single points in four functionals, in PySCF, 2 runs (11 to 15 atoms): 694 to 2,652 s each on 8 vCPUs (AMD EPYC).", "ωB97X-D3(BJ) relaxations and vibrations, and single points in four functionals, in PySCF, 2 runs (2 to 6 atoms): 10 to 31 s each on 4 vCPUs (AMD EPYC).", "search for a reaction's path, with the learned potential OrbMol-v2, 2 runs (17 atoms): 478 to 621 s each on 16 vCPUs (AMD EPYC).", "ωB97X-D3(BJ) saddle search and vibrations, and single points in four functionals, in PySCF (17 atoms): 1,457 s on 16 vCPUs (Intel Xeon).", "CCSD(T) in a triple-zeta basis, and MP2 in that and a quadruple-zeta one, in PySCF, 2 runs (15 to 17 atoms): 3,475 to 13,314 s each on 32 vCPUs (AMD EPYC).", "CCSD(T) in a triple-zeta basis, and MP2 in that and a quadruple-zeta one, in PySCF (11 atoms): 2,371 s on 16 vCPUs (Intel Xeon).", "CCSD(T) in a triple-zeta basis, and MP2 in that and a quadruple-zeta one, in PySCF, 2 runs (2 to 6 atoms): 4 to 21 s each on 4 vCPUs (AMD EPYC)."]}